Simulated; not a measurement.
{"formula": "Ca3RuO6", "space_group": "P2_1/c", "property": "plasma frequency and Fermi velocity", "method": {"name": "r²SCAN", "program": "The DFT code and BoltzTraP2 26.3.1", "known_error": "In our tests on 28 metals, its plasma frequencies missed the measured ones by 13% in the median and were mostly too high, most of all in the magnets Fe and FeSn, at 1.7 and 2.6 times the measured."}, "notes": ["BoltzTraP2 interpolated the bands from 1700 irreducible k-points. The sums over the Fermi surface are at 300 K, without spin–orbit coupling. The plasma frequency is Drude's, unscreened. All electrons are taken to have one mean free path λ, which isn't calculated. Correlations that make electrons heavier are left out.", "These are the figures of the magnetic order that is given, and can change much with that order.", "The remaining notes are on the crystal's structure and ground state.", "Without a U, r²SCAN can turn an insulating oxide or halide with moments into a metal.", "r²SCAN can give a metal moments that are too large, or that the real one lacks, and can choose the wrong order."], "caution": "The crystal's structure or ground state is in some doubt; see the notes after the results.", "values": {"plasma_frequency_eV": 0.74, "rms_fermi_velocity_1e5_m_per_s": 0.85, "resistivity_times_mean_free_path_1e-16_ohm_m2": 84.0, "lowest_plasma_frequency_eV": 0.73, "highest_plasma_frequency_eV": 0.76, "resistivity_times_mean_free_path_along_best_axis_1e-16_ohm_m2": 80.9, "resistivity_times_mean_free_path_along_worst_axis_1e-16_ohm_m2": 89.1, "spin_polarisation_of_current_percent": 100}, "structure": {"cell": {"a": 5.511, "b": 5.788, "c": 9.641, "beta": 124.73}, "sites": [["Ca", "2a", 0, 0, 0], ["Ca", "4e", 0.2657, 0.0632, 0.7461], ["Ru", "2d", 0.5, 0, 0.5], ["O", "4e", 0.1592, 0.0478, 0.2749], ["O", "4e", 0.2735, 0.6791, 0.0555], ["O", "4e", 0.4009, 0.2242, 0.0688]], "relaxed_in": "r²SCAN", "starting_structure": "a guess, made by putting other elements into another crystal's structure, and relaxing or resizing it with learned potentials"}, "ground_state": {"method": "r²SCAN", "program": "dft", "energy_above_hull_meV_per_atom": 8, "magnetic_order": "ferromagnetic"}, "notes_on_the_results": {"notes": ["The plasma frequency is 0.76 eV along b, 0.73 at 2° from a and 0.73 at 2° from the normal to the ab plane, with a root mean square of 0.74.", "The resistivity times λ is 80.9 × 10⁻¹⁶ Ω m² along b, 82.4 at 10° from a and 89.1 at 10° from the normal to the ab plane, with a harmonic mean of 84.0.", "The mean plasma frequency is 0.74 eV for the majority spin and 0.00 eV for the minority spin, which add in squares. In these sums the two spins have 0.37 and 0.00 states per eV and atom. With one relaxation time, the current's spin polarisation is 100%, in favour of the majority spin.", "The remaining notes are on the crystal's structure and ground state.", "The ground state leaves out spin–orbit coupling, which is strong on Ru, and can change or remove the moments, and with them the order and any gap."]}, "run_times": {"this_property": ["r²SCAN single point with band energies, 10 runs (20 atoms, 576 k-points, spin-polarised): from 66 s (bands at 88 k-points) to 2.1 min (bands at 567 k-points) on 16 vCPUs, summing to 15 min.", "BoltzTraP2, band interpolation and Boltzmann transport, 4 runs (20 atoms, 6 bands): from 3 s (88 irreducible k-points) to 15 s (1,700 irreducible k-points) on 4 vCPUs (AMD EPYC), summing to 25 s.", "Together these used 3.9 vCPU-hours."]}}